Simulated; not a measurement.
{"material": "Cmc2₁ Cs₂Se₃(010) on C2/m Al₂O₃(100)", "family": "junctions of semiconductors and insulators", "design": {"substrate": "Al2O3 C2/m", "film": "Cs2Se3", "fit": 1}, "method": "One abrupt interface between two stoichiometric slabs in vacuum, at 0 K, with the film strained to the substrate. Indices are on the axes of each space group's standard setting. Each crystal was relaxed beforehand in r²SCAN+rVV10 in VASP. The learned potential PET-MAD ranked its faces and endings, and with D3 chose the arrangement, and but for magnetic metals and some other magnets set the film's thinning and inner displacements and each slab's far face, which DFT holds as they are. r²SCAN+rVV10 in our DFT code (PAW, 480 eV, dipole correction) relaxed up to 6 Å on each side of the interface, and the same atoms of each slab alone, for up to three pairs of endings. The values are those of the pair with the highest work of separation less the cost of its two cuts, which is the potential's less what the bare slabs gain in DFT. Band edges are those of the unstrained bulk crystals in HSE06, plus any spin–orbit shift from r²SCAN in VASP, lined up by the atoms' potentials in each slab's middle, and followed to the interface along any field there.", "check_against_measurements": {"summary": "The valence offsets were compared with published measurements on 103 pairs, whatever face was measured, and the conduction offsets on 40, many of them derived from measured gaps. They were 0.91 and 0.93 eV off (root mean square). Half of the valence offsets were within 0.38 eV, but 19 missed by over 1 eV, and the worst by 3.9 eV. Sorted afterwards, those with a face that is said to be made neutral by a partly filled plane, or with a warning of a field, did no better than predicting no change, and those with a gap of over 6 eV were about 1.2 eV off. The work and the dipole are unchecked. About a fifth of the library was added after this comparison: most of its magnets, ordered alloys and semimetals, every crystal of over 24 atoms, and those with Pr, Nd or a noble gas.", "properties": {"valence offset": {"bar": "missed, with a mean error in a change of 0.92 eV, against a bar of 0.35 and 1.76 for predicting no change", "least_change_taken_as_resolved": "0.95 eV"}, "conduction offset": {"bar": "missed, with a mean error in a change of 0.70 eV, against a bar of 0.35 and 1.42 for predicting no change", "least_change_taken_as_resolved": "0.95 eV"}}}, "known_limit": "Our DFT code often warns that a k-mesh, which is shifted off Γ, lacks the crystal's symmetry. For 107 bulk crystals with that warning, the HSE06 gaps were within 0.1 eV of VASP's. Its effect on the slabs is untested.", "warnings": ["Nothing tests how far the two crystals would react in time, or whether this interface could be grown. Other faces, endings or oxygen contents can give very different values."], "substrate": {"formula": "Al2O3", "space_group": "C2/m", "lattice_lengths_A": [11.754, 2.903, 5.61], "face": "(100)", "cells_in_the_ending": 1, "outer_planes_before_relaxing": "AlO₂, Al at 0.9 Å, O₂ at 2.0 Å", "on_the_relaxed_bare_face": "each element's outermost atom lies at a depth of 0.0 Å for O and 0.3 Å for Al", "hse06_gap_eV": 6.64, "r2scan_rvv10_gap_without_spin_orbit_coupling_eV": 5.57, "spin_orbit_coupling_included": false, "bare_ionisation_energy_eV": 7.94, "bare_electron_affinity_eV": 1.3}, "film": {"formula": "Cs2Se3", "space_group": "Cmc2_1", "lattice_lengths_A": [7.955, 11.486, 8.168], "face": "(010)", "cells_in_the_ending": 1, "outer_planes_before_relaxing": "Cs₂, Se₂ at 1.1 Å, Se at 1.6 Å, Se at 2.4 Å", "on_the_relaxed_bare_face": "each element's outermost atom lies at a depth of 0.0 Å for Cs and 0.9 Å for Se", "note": "The lattice lengths are the unstrained crystal's, and the bare levels the strained film's.", "hse06_gap_eV": 1.64, "r2scan_rvv10_gap_without_spin_orbit_coupling_eV": 1.02, "spin_orbit_coupling_included": true, "bare_ionisation_energy_eV": 3.5, "bare_electron_affinity_eV": 1.86}, "fit": "1 cell of Cs₂Se₃(010) on 4 of Al₂O₃(100), with [001] along [021], in 65.1 Å² and 200 atoms; the film is strained by +2.3% and −2.0% in the plane and −0.2% along its normal", "values": {"valence_offset_eV": 3.01, "conduction_offset_eV": -1.99, "work_of_separation_J_per_m2": 0.4, "shortest_distance_across_A": 2.76, "interface_dipole_eV": -1.43, "alignment": "straddling (type I), with the lower conduction edge in Cs₂Se₃ and the higher valence edge in Cs₂Se₃"}, "standard_errors": {}, "definitions": {"valence_offset_eV": "The film's valence edge less the substrate's.", "conduction_offset_eV": "The film's conduction edge less the substrate's.", "work_of_separation_J_per_m2": "The energy to part the interface into two relaxed slabs, with the film still strained.", "shortest_distance_across_A": "The shortest distance between an atom of the substrate and one of the film.", "interface_dipole_eV": "How far joining raises the film's levels against the substrate's, from where a common vacuum level puts them."}, "search": ["the learned potential PET-MAD, with D3's dispersion, relaxed 32 placings, and has a work of separation of 0.41 J/m² for this one", "Al₂O₃ ends, before relaxing and in one cell of its face, in AlO₂, Al at 0.9 Å, O₂ at 2.0 Å", "Cs₂Se₃ ends, before relaxing and in one cell of its face, in Cs₂, Se₂ at 1.1 Å, Se at 1.6 Å, Se at 2.4 Å"], "other_endings": [], "bonding": "shortest distance across 2.76 Å (Se–Al, the film's atom first); contacts within 1.17 times their covalent radii and 0.7 Å of both atoms' shortest: Se–Al 1.5 per nm² at 2.76 Å, Cs–O 6.1 per nm² at 3.00–3.47 Å, Cs–Al 3.1 per nm² at 3.66–3.69 Å", "structure": {"cell_A": [[5.806, 5.61, 0.0], [-5.806, 5.61, 0.0], [0.0, 0.0, 57.6]], "symbols": "O O Al Al O O Al Al O O O O Al Al O O Al Al O O O O Al Al O O Al Al O O O O Al Al O O Al Al O O O O Al Al O O Al Al O O O O Al Al O O Al Al O O O O Al Al O O Al Al O O O O Al Al O O Al Al O O O O Al Al O O Al Al O O O O Al Al O O Al Al O O O O Al Al O O Al Al O O O O Al Al O O Al Al O O O O Al Al O O Al Al O O O O Al Al O O Al Al O O O O Al Al O O Al Al O O O O Al Al O O Al Al O O Cs Cs Se Se Se Se Se Se Cs Cs Cs Cs Se Se Se Se Se Se Cs Cs Cs Cs Se Se Se Se Se Se Cs Cs Cs Cs Se Se Se Se Se Se Cs Cs", "substrate_atoms": 160, "positions_from_the_learned_potential_A": [[-1.45, 6.75, 6.57], [4.35, 4.31, 6.59], [2.9, 5.53, 6.83], [-1.45, 8.33, 7.41], [-2.9, 8.31, 8.42], [2.9, 5.56, 8.64], [4.35, 5.52, 9.61], [-2.9, 8.41, 10.3], [-1.45, 9.57, 10.39], [-1.45, 7.06, 10.5], [-2.9, 8.25, 12.25], [-0.0, 5.72, 12.38], [-1.45, 6.89, 12.42], [2.9, 4.16, 13.19], [-1.45, 9.72, 14.17], [-1.45, 7.02, 14.28], [-2.9, 6.97, 15.26], [4.35, 4.23, 16.03], [2.9, 5.41, 16.07], [-0.0, 8.49, 16.2], [-1.45, 9.67, 17.95], [-1.45, 7.14, 18.08], [-2.9, 8.32, 18.12], [4.35, 5.59, 18.89], [2.9, 5.54, 19.87], [2.9, 2.83, 19.98], [-1.45, 8.39, 20.96], [-2.9, 5.66, 21.73], [-1.45, 6.84, 21.77], [4.35, 4.31, 21.9], [2.91, 5.49, 23.66], [0.0, 8.59, 23.75], [-1.45, 9.76, 23.82], [-2.92, 7.03, 24.51], [-1.45, 6.99, 25.46], [4.36, 4.23, 25.72], [0.01, 9.83, 26.73], [-1.44, 7.02, 27.24], [-0.02, 8.23, 27.56], [-0.01, 5.79, 27.57], [-4.35, 6.75, 6.57], [1.45, 4.31, 6.59], [0.0, 5.53, 6.83], [1.45, 2.72, 7.41], [0.0, 2.7, 8.42], [0.0, 5.56, 8.64], [1.45, 5.52, 9.61], [0.0, 2.8, 10.3], [1.45, 3.97, 10.39], [1.45, 1.45, 10.5], [0.0, 2.64, 12.25], [-2.9, 5.72, 12.38], [-4.35, 6.89, 12.42], [0.0, 4.16, 13.19], [1.45, 4.11, 14.17], [1.45, 1.41, 14.28], [-0.0, 1.36, 15.26], [1.45, 4.23, 16.03], [-0.0, 5.41, 16.07], [2.9, 2.88, 16.2], [1.45, 4.06, 17.95], [1.45, 1.53, 18.08], [-0.0, 2.71, 18.12], [1.45, 5.59, 18.89], [0.0, 5.54, 19.87], [-0.0, 2.83, 19.98], [1.45, 2.78, 20.96], [0.0, 0.05, 21.73], [-4.35, 6.84, 21.77], [1.45, 4.31, 21.9], [0.0, 5.47, 23.65], [2.9, 2.98, 23.76], [1.45, 4.14, 23.81], [-0.02, 1.41, 24.6], [-4.34, 6.99, 25.53], [1.45, 4.24, 25.7], [2.9, 4.23, 26.68], [-4.36, 7.0, 27.35], [-2.89, 8.25, 27.54], [-2.86, 5.79, 27.59], [1.45, 6.75, 6.57], [-4.35, 4.31, 6.59], [0.0, 11.14, 6.83], [1.45, 8.33, 7.41], [0.0, 8.31, 8.42], [0.0, 11.17, 8.64], [-4.35, 5.52, 9.61], [0.0, 8.41, 10.3], [1.45, 9.57, 10.39], [1.45, 7.06, 10.5], [0.0, 8.25, 12.25], [2.9, 5.72, 12.38], [1.45, 6.89, 12.42], [-0.0, 9.77, 13.19], [1.45, 9.72, 14.17], [1.45, 7.02, 14.28], [-0.0, 6.97, 15.26], [-4.35, 4.23, 16.03], [-0.0, 11.02, 16.07], [-2.9, 2.88, 16.2], [1.45, 9.67, 17.95], [1.45, 7.14, 18.08], [-0.0, 8.32, 18.12], [-4.35, 5.59, 18.89], [-0.0, 11.15, 19.87], [-0.0, 8.44, 19.98], [1.45, 8.39, 20.96], [0.0, 5.66, 21.73], [1.45, 6.84, 21.77], [-4.35, 4.31, 21.9], [-0.0, 11.11, 23.67], [-2.9, 2.96, 23.78], [1.45, 9.75, 23.83], [0.02, 7.03, 24.5], [1.44, 6.99, 25.51], [-4.35, 4.23, 25.73], [-2.91, 4.21, 26.72], [1.46, 7.02, 27.32], [2.87, 8.25, 27.58], [2.86, 5.76, 27.61], [4.35, 6.75, 6.57], [-1.45, 4.31, 6.59], [-2.9, 5.53, 6.83], [-1.45, 2.72, 7.41], [2.9, 8.31, 8.42], [-2.9, 5.56, 8.64], [-1.45, 5.52, 9.61], [2.9, 8.41, 10.3], [-1.45, 3.97, 10.39], [-1.45, 1.45, 10.5], [2.9, 8.25, 12.25], [-0.0, 0.11, 12.38], [4.35, 6.89, 12.42], [-2.9, 4.16, 13.19], [-1.45, 4.11, 14.17], [-1.45, 1.41, 14.28], [2.9, 6.97, 15.26], [-1.45, 4.23, 16.03], [-2.9, 5.41, 16.07], [-0.0, 2.88, 16.2], [-1.45, 4.06, 17.95], [-1.45, 1.53, 18.08], [2.9, 8.32, 18.12], [-1.45, 5.59, 18.89], [-2.9, 5.54, 19.87], [-2.9, 2.83, 19.98], [-1.45, 2.78, 20.96], [2.9, 5.66, 21.73], [4.35, 6.84, 21.77], [-1.45, 4.31, 21.9], [-2.91, 5.48, 23.65], [-0.01, 2.96, 23.79], [-1.45, 4.13, 23.83], [2.93, 7.02, 24.59], [4.35, 6.99, 25.61], [-1.46, 4.24, 25.72], [0.01, 4.21, 26.69], [-1.44, 1.4, 27.53], [0.04, 2.67, 27.59], [0.03, 0.17, 27.59], [1.82, 7.64, 51.03], [0.79, 0.97, 50.92], [1.52, 4.31, 50.11], [-1.6, 7.26, 50.1], [3.83, 3.96, 49.66], [-2.0, 3.98, 48.75], [-1.59, 1.68, 48.28], [-4.31, 4.33, 48.23], [0.65, 6.47, 47.36], [1.98, 2.17, 47.13], [4.86, 4.95, 45.44], [-2.24, 3.69, 45.18], [-1.38, 7.13, 44.38], [1.3, 4.48, 44.37], [0.92, 6.77, 43.86], [0.92, 1.16, 42.99], [-4.51, 4.47, 42.47], [-1.37, 1.51, 42.46], [3.56, 3.69, 41.66], [-0.95, 4.94, 41.4], [1.96, 7.75, 39.71], [0.66, 0.88, 39.45], [1.52, 4.32, 38.65], [-1.61, 7.28, 38.64], [3.82, 3.97, 38.12], [-1.98, 3.96, 37.25], [-1.61, 1.67, 36.74], [-4.28, 4.32, 36.72], [0.66, 6.5, 35.93], [1.95, 2.14, 35.67], [4.88, 5.06, 33.82], [-2.26, 3.53, 33.66], [-1.48, 7.1, 33.06], [1.27, 4.51, 32.93], [0.77, 6.77, 32.4], [0.78, 1.05, 30.94], [1.16, 9.93, 31.04], [4.32, 7.02, 30.36], [3.55, 3.66, 30.27], [-1.21, 4.82, 30.18]], "relaxed_positions_A": [[-1.45, 6.75, 6.57], [4.35, 4.31, 6.59], [2.9, 5.53, 6.83], [-1.45, 8.33, 7.41], [-2.9, 8.31, 8.42], [2.9, 5.56, 8.64], [4.35, 5.52, 9.61], [-2.9, 8.41, 10.3], [-1.45, 9.57, 10.39], [-1.45, 7.06, 10.5], [-2.9, 8.25, 12.25], [0.0, 5.72, 12.38], [-1.45, 6.89, 12.42], [2.9, 4.16, 13.19], [-1.45, 9.72, 14.17], [-1.45, 7.02, 14.28], [-2.9, 6.97, 15.26], [4.35, 4.23, 16.03], [2.9, 5.41, 16.07], [0.0, 8.49, 16.2], [-1.45, 9.67, 17.95], [-1.45, 7.14, 18.08], [-2.9, 8.32, 18.12], [4.35, 5.59, 18.89], [2.9, 5.54, 19.87], [2.9, 2.83, 19.98], [-1.45, 8.39, 20.96], [-2.9, 5.66, 21.73], [-1.45, 6.84, 21.77], [4.35, 4.31, 21.9], [2.91, 5.49, 23.66], [0.0, 8.59, 23.76], [-1.45, 9.76, 23.84], [-2.92, 7.02, 24.52], [-1.45, 6.99, 25.47], [4.36, 4.23, 25.72], [0.0, 9.83, 26.74], [-1.45, 7.02, 27.25], [-0.03, 8.23, 27.55], [-0.01, 5.78, 27.57], [-4.35, 6.75, 6.57], [1.45, 4.31, 6.59], [0.0, 5.53, 6.83], [1.45, 2.72, 7.41], [0.0, 2.7, 8.42], [0.0, 5.56, 8.64], [1.45, 5.52, 9.61], [0.0, 2.8, 10.3], [1.45, 3.97, 10.39], [1.45, 1.45, 10.5], [0.0, 2.64, 12.25], [-2.9, 5.72, 12.38], [-4.35, 6.89, 12.42], [0.0, 4.16, 13.19], [1.45, 4.11, 14.17], [1.45, 1.41, 14.28], [0.0, 1.36, 15.26], [1.45, 4.23, 16.03], [0.0, 5.41, 16.07], [2.9, 2.88, 16.2], [1.45, 4.06, 17.95], [1.45, 1.53, 18.08], [0.0, 2.71, 18.12], [1.45, 5.59, 18.89], [0.0, 5.54, 19.87], [0.0, 2.83, 19.98], [1.45, 2.78, 20.96], [0.0, 0.05, 21.73], [-4.35, 6.84, 21.77], [1.45, 4.31, 21.9], [0.0, 5.47, 23.65], [2.9, 2.98, 23.76], [1.45, 4.13, 23.83], [-0.02, 1.41, 24.62], [-4.34, 6.99, 25.54], [1.45, 4.24, 25.7], [2.9, 4.23, 26.69], [-4.36, 7.0, 27.37], [-2.89, 8.25, 27.54], [-2.87, 5.8, 27.59], [1.45, 6.75, 6.57], [-4.35, 4.31, 6.59], [0.0, 11.14, 6.83], [1.45, 8.33, 7.41], [0.0, 8.31, 8.42], [0.0, 11.17, 8.64], [-4.35, 5.52, 9.61], [0.0, 8.41, 10.3], [1.45, 9.57, 10.39], [1.45, 7.06, 10.5], [0.0, 8.25, 12.25], [2.9, 5.72, 12.38], [1.45, 6.89, 12.42], [0.0, 9.77, 13.19], [1.45, 9.72, 14.17], [1.45, 7.02, 14.28], [0.0, 6.97, 15.26], [-4.35, 4.23, 16.03], [0.0, 11.02, 16.07], [-2.9, 2.88, 16.2], [1.45, 9.67, 17.95], [1.45, 7.14, 18.08], [0.0, 8.32, 18.12], [-4.35, 5.59, 18.89], [0.0, 11.15, 19.87], [0.0, 8.44, 19.98], [1.45, 8.39, 20.96], [0.0, 5.66, 21.73], [1.45, 6.84, 21.77], [-4.35, 4.31, 21.9], [-0.0, 11.1, 23.67], [-2.9, 2.96, 23.79], [1.45, 9.75, 23.84], [0.01, 7.03, 24.51], [1.44, 6.99, 25.52], [-4.36, 4.23, 25.73], [-2.91, 4.21, 26.74], [1.45, 7.02, 27.33], [2.87, 8.25, 27.57], [2.85, 5.75, 27.61], [4.35, 6.75, 6.57], [-1.45, 4.31, 6.59], [-2.9, 5.53, 6.83], [-1.45, 2.72, 7.41], [2.9, 8.31, 8.42], [-2.9, 5.56, 8.64], [-1.45, 5.52, 9.61], [2.9, 8.41, 10.3], [-1.45, 3.97, 10.39], [-1.45, 1.45, 10.5], [2.9, 8.25, 12.25], [0.0, 0.11, 12.38], [4.35, 6.89, 12.42], [-2.9, 4.16, 13.19], [-1.45, 4.11, 14.17], [-1.45, 1.41, 14.28], [2.9, 6.97, 15.26], [-1.45, 4.23, 16.03], [-2.9, 5.41, 16.07], [0.0, 2.88, 16.2], [-1.45, 4.06, 17.95], [-1.45, 1.53, 18.08], [2.9, 8.32, 18.12], [-1.45, 5.59, 18.89], [-2.9, 5.54, 19.87], [-2.9, 2.83, 19.98], [-1.45, 2.78, 20.96], [2.9, 5.66, 21.73], [4.35, 6.84, 21.77], [-1.45, 4.31, 21.9], [-2.91, 5.48, 23.65], [-0.01, 2.95, 23.79], [-1.45, 4.13, 23.84], [2.93, 7.02, 24.6], [4.35, 6.99, 25.62], [-1.46, 4.24, 25.72], [0.01, 4.21, 26.7], [-1.45, 1.4, 27.56], [0.04, 2.67, 27.57], [0.03, 0.17, 27.58], [1.84, 7.66, 50.99], [0.8, 0.99, 50.88], [1.53, 4.32, 50.07], [-1.58, 7.28, 50.06], [3.85, 3.97, 49.62], [-1.98, 4.0, 48.71], [-1.57, 1.69, 48.24], [-4.29, 4.34, 48.19], [0.67, 6.48, 47.32], [2.0, 2.18, 47.09], [4.88, 4.96, 45.4], [-2.22, 3.7, 45.14], [-1.36, 7.14, 44.34], [1.32, 4.49, 44.33], [0.94, 6.79, 43.82], [0.94, 1.17, 42.95], [-4.49, 4.49, 42.43], [-1.36, 1.53, 42.42], [3.58, 3.71, 41.62], [-0.93, 4.96, 41.36], [1.97, 7.77, 39.67], [0.68, 0.9, 39.41], [1.54, 4.34, 38.61], [-1.59, 7.3, 38.6], [3.84, 3.98, 38.08], [-1.96, 3.98, 37.21], [-1.59, 1.68, 36.7], [-4.26, 4.33, 36.68], [0.68, 6.51, 35.89], [1.97, 2.15, 35.63], [4.95, 5.04, 33.82], [-2.25, 3.53, 33.63], [-1.46, 7.12, 33.05], [1.3, 4.54, 32.9], [0.81, 6.82, 32.38], [0.8, 1.04, 30.94], [1.18, 9.93, 30.93], [4.34, 7.05, 30.31], [3.58, 3.67, 30.28], [-1.18, 4.88, 30.21]], "largest_force_eV_per_A": 0.057}, "run_times": ["structure search with the learned potential PET-MAD and D3 (200 atoms): 552 s on 16 vCPUs (AMD EPYC).", "r²SCAN+rVV10 potentials and edges of a bulk crystal in our DFT code, 2 runs (10 atoms): 5 to 11 s each on 16 vCPUs (Intel Xeon).", "HSE06 band edges of a bulk crystal in our DFT code, 2 runs (10 atoms): 27 to 37 s each on 16 vCPUs (Intel Xeon).", "r²SCAN+rVV10 relaxation of a slab in our DFT code, 3 runs (40 to 200 atoms): 79 to 596 s each on 16 vCPUs (AMD EPYC, Intel Xeon).", "r²SCAN+rVV10 single point of a slab in our DFT code, 3 runs (40 to 200 atoms): 63 to 515 s each on 16 vCPUs (AMD EPYC, Intel Xeon)."]}